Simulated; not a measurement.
{"formula": "Li10B14O25Br2", "space_group": "F23", "property": "Bader charges", "method": {"name": "r²SCAN, with Bader's analysis of the density", "program": "our DFT code", "known_error": "In our tests on over 100 crystals, our DFT code's and VASP's mean charges of an element differed by 0.01 e in the median, and by about 0.3 e at most, in perchlorates, where our DFT code's match a calculation with all the electrons."}, "notes": ["Sites are numbered by element in the order of the structure's list, and are given only where an element's atoms differ by 0.05 e or more.", "A Bader charge is not an oxidation state: in a salt it's usually smaller, and in an alloy it also counts how the atoms share the space.", "Our own script averages the atoms' charges, and gives any maximum of the density on a bond between two like atoms of a non-metal or metalloid to those atoms.", "The remaining notes are on the crystal's structure and ground state.", "The gap in r²SCAN is typically 20 to 30% too narrow, by our tests."], "values": {"mean_charges_e": {"Li": 0.91, "B": 2.43, "O": -1.65, "Br": -0.86}, "charges_of_unlike_sites_e": {"O1": -1.55, "O2": -1.65, "O3": -1.66}, "mean_basin_volumes_Å3": {"Li": 3.2, "B": 1.3, "O": 13.2, "Br": 34.6}}, "structure": {"cell": {"a": 12.153}, "sites": [["Li", "16e", 0.119, 0.119, 0.119], ["Li", "24f", 0.2876, 0, 0], ["B", "16e", 0.3311, 0.3311, 0.3311], ["B", "16e", 0.8504, 0.8504, 0.8504], ["B", "24g", 0.5008, 0.25, 0.25], ["O", "4c", 0.25, 0.25, 0.25], ["O", "48h", 0.0678, 0.1516, 0.7723], ["O", "48h", 0.0703, 0.2313, 0.347], ["Br", "4a", 0, 0, 0], ["Br", "4b", 0.5, 0.5, 0.5]], "relaxed_in": "r²SCAN", "starting_structure": "a guess, made by putting other elements into another crystal's structure, and relaxing or resizing it with learned potentials"}, "ground_state": {"method": "r²SCAN", "program": "our DFT code", "energy_above_hull_meV_per_atom": 0, "magnetic_order": "none"}, "run_times": {"this_property": ["Our DFT code, r²SCAN single point with Bader charges (51 atoms, 5×5×5 k-mesh): 15 s on 16 vCPUs (AMD EPYC)."]}}